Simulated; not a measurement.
{"series": "Wet etching of Ge(SiH₃)(OH)₂–SiH₃ by HO₂⁻, as an oxidant", "what_changes": "the number of explicit waters", "about": "These values are gathered from the members' own records, and the series may have further members that aren't given here. A pair of members is compared in the methods that have both. The methods disagree on it if two put it in opposite orders, each by more than any stated margin, and it's otherwise too close to tell if one is within that margin. Signs are counted likewise. A percentage is null where the mean size is within the margin. Agreement between methods doesn't show that they're right.", "quantities": [{"quantity": "the free-energy barrier at 25 °C, in kJ/mol, as the largest rise from the separate reactants, their complex or an intermediate", "methods_and_checks": ["Each cluster is a free molecule, whose name gives the bond that breaks after a dash, or as atoms 1 and 2 of its SMILES, and one step's rate isn't a film's etch rate. The functionals' values are def2-TZVPD single points by PySCF 2.15.1, in SMD water unless another continuum is named, on B3LYP-D4's structures, which a learned potential proposed, and with B3LYP-D4's vibrations. Any CCSD(T) is Psi4 1.11's DLPNO, with MP2's correction to the basis limit and ωB97M-V's solvation. The separate reactants are the cluster alone, and the etchant with its waters, each at 1 mol/L but for water, which is pure. Every method's barrier is along the path whose top is the lowest found by ωB97M-V, though it may start from a minimum beside that path, and every method's highest free energy is on that same path, which needn't be the lowest by the other methods. These calculations missed their check against measurements. ωB97M-V's barriers are 13 kJ/mol (17%) off on average for molecules in water, and order 49 of 53 clearly different pairs rightly, but its differences are about as far off as the measured ones are large. Against films' etch rates it's 27 kJ/mol (30%) off for Si, Ge and their compounds, and 44 (54%) too low for metals' oxides. It orders only 24 of 35 clear pairs of films rightly, and wrongly makes nitride faster than silica in dilute HF, and Ge slower than Si in H₂O₂.", {"for": ["no further water molecules", "1 further water molecule"], "about": "The continuum alone hydrates a small ion too weakly, so with few waters the separate reactants lie too high, by tens of kJ/mol where there are none, and the levels above them are too low. The barrier can still be much higher, with so little water to carry a proton or hydrate the group that leaves."}, "In our oxidations by peroxides, ωB97M-V is on average 14 kJ/mol (about 12% of the barrier) above CCSD(T) at 100 highest saddles whose O–O is over 1.7 Å, by up to 49, but on average level with it at 292 shorter ones. So a barrier with a long O–O is probably too high, and its choice between two mechanisms with unlike O–O lengths is unreliable.", "The products' complex is the lowest oxidised form that was found, which may lie further steps beyond the last saddle."], "members": [{"member": "no further water molecules", "note": "Oxidation in several steps.", "ωB97M-V": 36.9, "CCSD(T)": 31.4, "ωB97M-V in C-PCM": 41.8}, {"member": "1 further water molecule", "note": "Oxidation in several steps.", "ωB97M-V": 38.1, "PBE0-D3(BJ)": 31.2, "r²SCAN-D4": 20.4, "CCSD(T)": 32.5, "ωB97M-V in C-PCM": 44.2}, {"member": "2 further water molecules", "note": "Oxidation in several steps.", "ωB97M-V": 58.9, "PBE0-D3(BJ)": 45.0, "r²SCAN-D4": 25.9, "LC-ωPBE-D3(BJ)": 62.9, "ωB97M-V in C-PCM": 60.5}, {"member": "3 further water molecules", "note": "Oxidation in several steps.", "ωB97M-V": 40.0, "r²SCAN-D4": 32.7, "LC-ωPBE-D3(BJ)": 78.6, "CCSD(T)": 40.9, "ωB97M-V in C-PCM": 40.7}, {"member": "4 further water molecules", "note": "Oxidation in several steps.", "ωB97M-V": 36.3, "PBE0-D3(BJ)": 37.4, "r²SCAN-D4": 33.0, "LC-ωPBE-D3(BJ)": 68.2, "ωB97M-V in C-PCM": 25.1}, {"member": "6 further water molecules", "note": "Oxidation in several steps.", "ωB97M-V": 32.3, "PBE0-D3(BJ)": 27.4, "r²SCAN-D4": 23.5, "LC-ωPBE-D3(BJ)": 54.0, "ωB97M-V in C-PCM": 10.9}]}, {"quantity": "the path's highest free energy above the separate reactants at 25 °C, in kJ/mol", "methods_and_checks": ["Each cluster is a free molecule, whose name gives the bond that breaks after a dash, or as atoms 1 and 2 of its SMILES, and one step's rate isn't a film's etch rate. The functionals' values are def2-TZVPD single points by PySCF 2.15.1, in SMD water unless another continuum is named, on B3LYP-D4's structures, which a learned potential proposed, and with B3LYP-D4's vibrations. Any CCSD(T) is Psi4 1.11's DLPNO, with MP2's correction to the basis limit and ωB97M-V's solvation. The separate reactants are the cluster alone, and the etchant with its waters, each at 1 mol/L but for water, which is pure. Every method's barrier is along the path whose top is the lowest found by ωB97M-V, though it may start from a minimum beside that path, and every method's highest free energy is on that same path, which needn't be the lowest by the other methods. These calculations missed their check against measurements. ωB97M-V's barriers are 13 kJ/mol (17%) off on average for molecules in water, and order 49 of 53 clearly different pairs rightly, but its differences are about as far off as the measured ones are large. Against films' etch rates it's 27 kJ/mol (30%) off for Si, Ge and their compounds, and 44 (54%) too low for metals' oxides. It orders only 24 of 35 clear pairs of films rightly, and wrongly makes nitride faster than silica in dilute HF, and Ge slower than Si in H₂O₂.", {"for": ["no further water molecules", "1 further water molecule"], "about": "The continuum alone hydrates a small ion too weakly, so with few waters the separate reactants lie too high, by tens of kJ/mol where there are none, and the levels above them are too low. The barrier can still be much higher, with so little water to carry a proton or hydrate the group that leaves."}, "In our oxidations by peroxides, ωB97M-V is on average 14 kJ/mol (about 12% of the barrier) above CCSD(T) at 100 highest saddles whose O–O is over 1.7 Å, by up to 49, but on average level with it at 292 shorter ones. So a barrier with a long O–O is probably too high, and its choice between two mechanisms with unlike O–O lengths is unreliable.", "The products' complex is the lowest oxidised form that was found, which may lie further steps beyond the last saddle."], "members": [{"member": "no further water molecules", "ωB97M-V": 1.5, "PBE0-D3(BJ)": -0.6, "r²SCAN-D4": -9.0, "CCSD(T)": 3.8, "ωB97M-V in C-PCM": -19.5}, {"member": "1 further water molecule", "ωB97M-V": 13.4, "PBE0-D3(BJ)": 15.4, "r²SCAN-D4": 7.8, "CCSD(T)": 15.6, "ωB97M-V in C-PCM": -2.7}, {"member": "2 further water molecules", "ωB97M-V": 27.5, "PBE0-D3(BJ)": 27.3, "r²SCAN-D4": 17.6, "LC-ωPBE-D3(BJ)": 62.9, "ωB97M-V in C-PCM": 14.6}, {"member": "3 further water molecules", "ωB97M-V": 37.1, "r²SCAN-D4": 32.7, "LC-ωPBE-D3(BJ)": 78.6, "CCSD(T)": 40.9}, {"member": "4 further water molecules", "ωB97M-V": 36.3, "PBE0-D3(BJ)": 37.4, "r²SCAN-D4": 33.0, "LC-ωPBE-D3(BJ)": 68.2, "ωB97M-V in C-PCM": 25.1}, {"member": "6 further water molecules", "ωB97M-V": 32.3, "PBE0-D3(BJ)": 27.4, "r²SCAN-D4": 23.5, "LC-ωPBE-D3(BJ)": 54.0, "ωB97M-V in C-PCM": 10.9}]}]}